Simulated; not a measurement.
{"property": "how strain changes a point defect's energies", "host": "β-Ga2O3", "formula": "Ga2O3", "defect": "C on a site of O paired with Cl on a site of O", "symbol": "C_O–Cl_O", "method": "Plane-wave PAW DFT, in a supercell of 170 sites with one k-point away from Γ, Gaussian smearing of 0.01 eV and no symmetry, at 0 K and without vibrations, dispersion or spin–orbit coupling. Each charge starts from its own lowest site, structure and spin, which a search of many sites, rebonded shapes and random moves had found in r²SCAN and HSE06, without strain and with an older build. HSE06 relaxed the atoms to 0.005 eV/Å without strain, and to 0.01 at each strain of the series. DD-r²SCAN and r²SCAN each moved the atoms again, without strain. Each method has its own lattice and elastic constants, and its cutoff's middle is 510 eV in HSE06, 570 eV in DD-r²SCAN and 570 eV in r²SCAN. DD-r²SCAN is a dielectric-dependent global hybrid on r²SCAN, whose 26.5% of exact exchange is the inverse of r²SCAN's optical permittivity. G₀W₀ gives only the slope of the host's gap, on r²SCAN's orbitals and lattice and among 4×2×2 k-points, and warned that its gap or screening isn't converged. Each relaxed cell was searched for lower electronic states. A strained one starts from the unstrained structure and magnetic order, so another form may come lower under strain. Dipoles come from the stress less the perfect supercell's, averaged over the defect's own symmetry. Charged formation energies have Kumagai and Oba's correction, with r²SCAN's static permittivity and its slope in the strain. Their dipoles take the band edge's own slope, in place of the program's estimated offset.", "known_error": "Against measurements, and as a share of their mean size, HSE06 missed the volumes of 12 dopants in Si, Ge, GaAs and diamond by 20% on average, the pressure shifts of 16 levels in Si, Ge, GaAs and InP by 19%, and the traceless dipoles of 6 defects in Si and diamond by 26%, with every clear sign right. Most of those levels' shifts are largely the band's own. No other host was checked, and so no oxide or nitride.", "definitions": "Strain and stress are positive in tension. The conventional cell's a lies along x and its b in the plane of x and y, and tensors are listed as xx, yy, zz, yz, xz and xy. The elastic dipole is minus the formation energy's slope in the strain, with the atoms' chemical potentials fixed. The relaxation volume is that energy's slope in the pressure, where 1 Å³ is 6.24 meV/GPa. It's the crystal's change of volume at a fixed number of sites. An atom's listed neighbours are only its nearest, and may leave out bonds that are over about a tenth longer. A charged defect's values depend on where its electrons go, and have the Fermi level tied to the valence band's top unless they name the conduction band. Where a strain splits either edge, dipoles and slopes take its mean, while the series takes the highest valence state and the lowest conduction one. Under biaxial strain the crystal is a film on the named plane with a free face, and under uniaxial stress a bar along the named direction with free sides, both by linear elasticity. The values hold only for the printed form and its copies under the host's symmetry. Any form on an unlike site or along an unlike bond wasn't strained, though it can lie close in energy and have slopes of the other sign.", "notes": ["By the search it can also take the charge +5, at which it wasn't strained."], "host_crystal": {"space_group": "C2/m", "a_b_c_Å": {"HSE06": [12.279, 3.042, 5.808], "DD-r²SCAN": [12.163, 3.017, 5.77], "r²SCAN": [12.256, 3.04, 5.809]}, "β_in_HSE06_degrees": 103.8, "volume_per_atom_Å3": {"HSE06": 10.53, "DD-r²SCAN": 10.28, "r²SCAN": 10.51}, "bulk_modulus_GPa": {"HSE06": 181, "DD-r²SCAN": 197, "r²SCAN": 181}, "elastic_constants_in_HSE06_GPa": {"C11": 246, "C12": 127, "C13": 135, "C15": -19, "C22": 357, "C23": 81, "C25": 14, "C33": 358, "C35": 8, "C44": 52, "C46": 18, "C55": 76, "C66": 99}, "band_gap_eV": {"HSE06": 4.19, "DD-r²SCAN": 5.74, "r²SCAN": 3.02}, "gap_under_pressure_meV_per_GPa": {"HSE06": 46.3, "DD-r²SCAN": 44.7, "r²SCAN": 45.0, "G₀W₀": 53.8}, "dipole_to_add_per_unit_charge_for_the_conduction_band_in_HSE06_eV": [8.4, 7.8, 9.0, 0.0, -0.6, 0.0]}, "states": [{"charge": 1, "net_spin_μB": 0, "structure_in_HSE06": {"point_group_within_0.1_Å": "1", "in_words": "One C has 1 O at 1.57 Å and 3 Ga at 1.95 to 1.96 Å, and lies 0.62 Å from a site of O, which in the perfect crystal has 3 neighbours at a mean 1.87 Å. One Cl has 3 Ga at 2.27 to 2.42 Å, and lies 0.37 Å from a site of O, which in the perfect crystal has 3 neighbours at a mean 1.91 Å. The host's other largest moves are O by 0.63 Å and Ga by 0.51 Å.", "nearest_atoms_Å": ["C -1.30 -0.77 0.82", "Cl 1.29 0.77 -0.83", "O -1.65 -0.76 2.35", "Ga -2.20 0.74 -0.01", "Ga 0.63 -1.01 0.68", "Ga -2.22 -2.29 0.00", "Ga 0.33 0.74 -2.88", "Ga 0.58 2.46 0.72"]}, "Bader_charges_and_volumes_in_HSE06": "C -0.82 e and 11.4 Å³; Cl -0.65 e and 19.6 Å³; the perfect host's Ga +2.01 e and 7.7 Å³; the perfect host's O -1.34 e and 12.4 Å³", "elastic_dipole_eV": {"HSE06": [20.0, 22.3, 9.2, 0.8, 0.7, 0.4], "DD-r²SCAN": [21.7, 23.8, 10.1, 0.8, 1.0, 0.4], "r²SCAN": [20.0, 22.0, 9.2, 0.7, 0.7, 0.4]}, "relaxation_volume_Å3": {"HSE06": 15.7, "DD-r²SCAN": 15.6, "r²SCAN": 15.7}, "relaxation_volume_with_the_Fermi_level_at_the_conduction_band_Å3": {"HSE06": 23.1, "DD-r²SCAN": 22.8, "r²SCAN": 22.9}, "slopes_of_the_formation_energy": {"meV_per_%_of_biaxial_strain": {"(0 0 1)": {"HSE06": -368, "DD-r²SCAN": -394, "r²SCAN": -364}}, "meV_per_%_of_strain_under_uniaxial_stress": {"[1 0 0]": {"HSE06": -108, "DD-r²SCAN": -119, "r²SCAN": -108}}}}, {"charge": -1, "net_spin_μB": 0, "structure_in_HSE06": {"point_group_within_0.1_Å": "m", "in_words": "One C has 4 Ga at 1.89 to 1.95 Å, and lies on a site of O, which in the perfect crystal has 4 neighbours at a mean 2.01 Å. One Cl has 1 Ga at 2.20 Å and 2 Ga at 2.50 to 2.51 Å, and lies 0.52 Å from a site of O, which in the perfect crystal has 3 neighbours at a mean 1.91 Å. The host's other largest moves are Ga by 0.50 Å.", "nearest_atoms_Å": ["C 0.45 0.00 -1.40", "Cl -0.43 0.00 1.41", "Ga 1.80 0.00 -2.72", "Ga -1.30 0.00 -2.25", "Ga 0.41 1.62 -0.32", "Ga 0.41 -1.61 -0.31", "Ga 0.61 0.01 3.35"]}, "Bader_charges_and_volumes_in_HSE06": "C -1.61 e and 13.3 Å³; Cl -0.67 e and 19.8 Å³", "elastic_dipole_eV": {"HSE06": [22.6, 22.1, 24.0, 0.0, -0.6, 0.0], "DD-r²SCAN": [24.2, 24.0, 25.7, 0.0, -0.6, 0.0], "r²SCAN": [23.0, 22.1, 23.7, 0.0, -0.4, 0.0]}, "relaxation_volume_Å3": {"HSE06": 20.2, "DD-r²SCAN": 19.9, "r²SCAN": 20.3}, "relaxation_volume_with_the_Fermi_level_at_the_conduction_band_Å3": {"HSE06": 12.8, "DD-r²SCAN": 12.7, "r²SCAN": 13.1}, "slopes_of_the_formation_energy": {"meV_per_%_of_biaxial_strain": {"(0 0 1)": {"HSE06": -300, "DD-r²SCAN": -319, "r²SCAN": -302}}, "meV_per_%_of_strain_under_uniaxial_stress": {"[1 0 0]": {"HSE06": -82, "DD-r²SCAN": -87, "r²SCAN": -87}}}}], "levels": [{"transition": "(+1/-1)", "notes": ["These charges' lowest forms are different centres, on unlike sites, along unlike axes or with their parts exchanged. So this level and its shifts hold only if the defect can move from one to the other."], "above_the_valence_band_eV": {"HSE06": 3.22, "DD-r²SCAN": 3.95, "r²SCAN": 2.32}, "growth_of_its_distance_from_the_valence_band_meV_per_GPa": {"HSE06": 14, "DD-r²SCAN": 13, "r²SCAN": 14}, "growth_of_its_distance_from_the_conduction_band_meV_per_GPa": {"HSE06": 32, "DD-r²SCAN": 31, "r²SCAN": 31}}], "agreement_of_the_methods": "Each of the defect's volumes and slopes has 3 methods. Of the 10 that aren't close to zero, they agree on every sign, and their range is a median 5% of the largest size. They agree on the order of the charges' volumes.", "series_in_HSE06": {"hydrostatic_pressure": {"volume_change_%": [-1.5, 0.0, 1.5], "pressure_GPa": [2.8, 0.0, -2.63], "band_gap_eV": [4.316, 4.19, 4.065], "charge_+1": {"change_in_formation_energy_meV": [268, 0, -263], "the_same_at_the_conduction_band_meV": [394, 0, -388], "mean_distance_from_C_to_its_1_nearest_O_Å": [1.572, 1.572, 1.571], "mean_distance_from_Cl_to_its_3_nearest_Ga_Å": [2.351, 2.363, 2.375]}, "charge_-1": {"change_in_formation_energy_meV": [347, 0, -340], "mean_distance_from_C_to_its_4_nearest_Ga_Å": [1.922, 1.932, 1.942], "mean_distance_from_Cl_to_its_1_nearest_Ga_Å": [2.197, 2.201, 2.206]}, "(+1/-1)_between_different_centres_above_the_valence_band_eV": [3.257, 3.218, 3.18]}, "biaxial_strain_on_(0 0 1)": {"strain_%": [-2.0, -1.0, 0.0, 1.0, 2.0], "stress_GPa": [-7.17, -3.62, 0.0, 3.62, 7.17], "volume_change_per_unit_strain": 1.39, "band_gap_eV": [4.386, 4.293, 4.19, 4.038, 3.861], "rise_of_the_valence_top_beyond_its_mean_slope_meV": [-2, -1, 0, 41, 98], "charge_+1": {"change_in_formation_energy_meV": [776, 376, 0, -322, -621], "the_same_at_the_conduction_band_meV": [972, 479, 0, -474, -950], "mean_distance_from_C_to_its_1_nearest_O_Å": [1.58, 1.576, 1.572, 1.567, 1.562], "mean_distance_from_Cl_to_its_3_nearest_Ga_Å": [2.354, 2.358, 2.363, 2.369, 2.377]}, "charge_-1": {"change_in_formation_energy_meV": [631, 308, 0, -338, -684], "mean_distance_from_C_to_its_4_nearest_Ga_Å": [1.912, 1.922, 1.932, 1.943, 1.954], "mean_distance_from_Cl_to_its_1_nearest_Ga_Å": [2.208, 2.204, 2.201, 2.199, 2.196]}, "(+1/-1)_between_different_centres_above_the_valence_band_eV": [3.146, 3.184, 3.218, 3.21, 3.186]}, "uniaxial_stress_along_[1 0 0]": {"strain_%": [-1.0, 0.0, 1.0], "stress_GPa": [-1.6, 0.0, 1.59], "volume_change_per_unit_strain": 0.39, "band_gap_eV": [4.221, 4.19, 4.157], "charge_+1": {"change_in_formation_energy_meV": [112, 0, -104], "the_same_at_the_conduction_band_meV": [142, 0, -137], "mean_distance_from_C_to_its_1_nearest_O_Å": [1.574, 1.572, 1.569], "mean_distance_from_Cl_to_its_3_nearest_Ga_Å": [2.365, 2.363, 2.361]}, "charge_-1": {"change_in_formation_energy_meV": [84, 0, -85], "mean_distance_from_C_to_its_4_nearest_Ga_Å": [1.93, 1.932, 1.934], "mean_distance_from_Cl_to_its_1_nearest_Ga_Å": [2.201, 2.201, 2.201]}, "(+1/-1)_between_different_centres_above_the_valence_band_eV": [3.204, 3.218, 3.228]}}, "run_times": ["HSE06 relaxation and search for lower states of the perfect supercell, in the DFT code (170 atoms): 29 s on one H200.", "HSE06 relaxation and search for lower states, in the DFT code, 2 runs (170 atoms): 32 to 37 s each on one H100.", "HSE06 relaxations and searches for lower states under strain of the perfect supercell, in the DFT code, 2 runs (170 atoms): 53 to 57 s each on one H200.", "HSE06 relaxations and searches for lower states under strain of the perfect supercell, in the DFT code (170 atoms): 91 s on one H100.", "HSE06 relaxations and searches for lower states under strain, in the DFT code, 2 runs (170 atoms): 222 to 248 s each on one H100.", "DD-r²SCAN relaxation and search for lower states of the perfect supercell, in the DFT code (170 atoms): 42 s on one H200.", "DD-r²SCAN relaxation and search for lower states, in the DFT code, 2 runs (170 atoms): 47 to 54 s each on one H100.", "r²SCAN relaxation and search for lower states of the perfect supercell, in the DFT code (170 atoms): 139 s on 8 vCPUs (AMD EPYC).", "r²SCAN relaxation and search for lower states, in the DFT code, 2 runs (170 atoms): 182 to 678 s each on 8 vCPUs (AMD EPYC, Intel Xeon)."]}